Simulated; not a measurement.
{"series": "Local modes of Si_i in 4H-SiC, by charge", "what_changes": "the charge", "about": "These values are gathered from the members' own records, and the series may have further members that aren't given here. A pair of members is compared in the methods that have both. The methods disagree on it if two put it in opposite orders, each by more than any stated margin, and it's otherwise too close to tell if one is within that margin. Signs are counted likewise. A percentage is null where the mean size is within the margin. Agreement between methods doesn't show that they're right.", "quantities": [{"quantity": "the harmonic wavenumber of the highest local vibrational mode of the defect's light atoms and their neighbours, in cm⁻¹", "methods_and_checks": ["Plane-wave PAW DFT in VASP, by finite displacements, in cells of 64 to 224 sites. Each method relaxes the defect itself, on one fixed lattice. A mode counts as local only outside the host's phonon bands, so a defect with none may still vibrate faster than one whose mode lies in a gap between them. Another method's value is for the mode that is highest in r²SCAN, though it may not be that method's own highest. It's r²SCAN's value times their ratio, which may be from a smaller cell or fewer k-points. A small v is a vacancy. For modes of heavier atoms, r²SCAN passed a check against 45 measured lines in semiconductors, with none in an oxide. It found no mode for one. Its harmonic values of the rest were 2.0% off on average and 9% at worst, and its changes between defects in one host were 8% off, with the right sign in 269 of the 270 that were over 3%. HSE06 was about 2% off, and PBEsol and RPBE 3 to 4% too low."], "members": [{"member": "-2", "note": "In r²SCAN it lies 2% above the host's phonon bands, but so near them that the longest longitudinal optical waves, which the cell lacks, may reach it. It's mostly a motion of the atoms about the light ones. The defect's other atoms may have a mode that lies higher, and above the bands.", "r²SCAN": 976.0, "HSE06": 983.0, "PBEsol": 949.0, "RPBE": 958.0}, {"member": "0", "note": "In r²SCAN it lies 8% above the host's phonon bands. The light atom with the largest share is Si (14%), which is nearest to C at 1.77 Å and C at 2.03 Å.", "r²SCAN": 1031.0, "HSE06": 1038.0, "PBEsol": 1008.0, "RPBE": 1019.0}, {"member": "+2", "note": "In r²SCAN no such mode was found."}, {"member": "+4", "note": "In r²SCAN no such mode was found."}], "agreement": {"margin": 10.0, "all methods": {"on_each_member's_sign": {"agree": 2, "disagree": 0}, "on_each_pair's_order": {"agree": 1, "disagree": 0}}, "HSE06 against r²SCAN": {"on_each_member's_sign": {"agree": 2, "disagree": 0}, "on_each_pair's_order": {"agree": 1, "disagree": 0}, "mean_difference": 7.0, "mean_absolute_difference_as_percent_of_the_mean_size": 0.7, "mean_absolute_difference_in_changes_between_members_as_percent_of_their_mean_size": 0.0}, "PBEsol against r²SCAN": {"on_each_member's_sign": {"agree": 2, "disagree": 0}, "on_each_pair's_order": {"agree": 1, "disagree": 0}, "mean_difference": -25.0, "mean_absolute_difference_as_percent_of_the_mean_size": 2.5, "mean_absolute_difference_in_changes_between_members_as_percent_of_their_mean_size": 7.3}, "RPBE against r²SCAN": {"on_each_member's_sign": {"agree": 2, "disagree": 0}, "on_each_pair's_order": {"agree": 1, "disagree": 0}, "mean_difference": -15.0, "mean_absolute_difference_as_percent_of_the_mean_size": 1.5, "mean_absolute_difference_in_changes_between_members_as_percent_of_their_mean_size": 10.9}}}]}